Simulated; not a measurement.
{"series": "Core-level shifts of the host's atoms around a guest on a site of Zn next to an interstitial Zn in wurtzite ZnO", "what_changes": "the guest and the charge, and with them at times the shape or the kind of site", "about": "These values are gathered from the members' own records, and the series may have further members that aren't given here. A pair of members is compared in the methods that have both. The methods disagree on it if two put it in opposite orders, each by more than any stated margin, and it's otherwise too close to tell if one is within that margin. Signs are counted likewise. A percentage is null where the mean size is within the margin. Agreement between methods doesn't show that they're right.", "quantities": [{"quantity": "the Zn 2p shift of the defect's own Zn, or else of the one whose bonds it changes most, or if our count of bonds finds none, of the one within 5.5 Å that has the largest initial-state shift, against its own site in the perfect crystal (or, if it's on none, the mean of the sites), in eV", "methods_and_checks": ["Each is a ΔSCF shift in VASP, with a whole core hole, on r²SCAN's structure in a cell of 140 sites, and is positive for a higher binding energy. A small v is a vacancy. This method missed its lab check: r²SCAN's shifts of hosts' atoms were a mean 56% off those measured for the same bonds at surfaces, at interfaces and in films, mostly too large at charged defects and too small at neutral ones, and its shifts of guests were 89% off. That of Si–H in silicon had the wrong sign, and no metal's line was checked."], "members": [{"member": "Ag_Zn–Zn_i(+1)", "note": "The Zn is part of the defect itself, on no site of Zn's own or sharing one, and has 4 O at 1.88 to 2.07 Å, 1 Ag at 2.40 Å and 3 Zn at 2.61 to 2.70 Å.", "r²SCAN": 1.13, "HSE06": 1.2, "PBEsol": 1.03}, {"member": "Cu_Zn–Zn_i(+1)", "note": "The Zn is part of the defect itself, on no site of Zn's own or sharing one, and has 4 O at 1.90 to 2.24 Å, 1 Cu at 2.27 Å and 2 Zn at 2.65 Å.", "r²SCAN": 1.15, "HSE06": 1.22, "PBEsol": 1.07}], "agreement": {"margin": 0.1, "all methods": {"on_each_member's_sign": {"agree": 2, "disagree": 0}, "on_each_pair's_order": {"agree": 0, "disagree": 0, "too_close_to_tell": 1}}, "HSE06 against r²SCAN": {"on_each_member's_sign": {"agree": 2, "disagree": 0}, "on_each_pair's_order": {"agree": 0, "disagree": 0, "too_close_to_tell": 1}, "mean_difference": 0.07, "mean_absolute_difference_as_percent_of_the_mean_size": 6.1, "mean_absolute_difference_in_changes_between_members_as_percent_of_their_mean_size": null}, "PBEsol against r²SCAN": {"on_each_member's_sign": {"agree": 2, "disagree": 0}, "on_each_pair's_order": {"agree": 0, "disagree": 0, "too_close_to_tell": 1}, "mean_difference": -0.09, "mean_absolute_difference_as_percent_of_the_mean_size": 7.9, "mean_absolute_difference_in_changes_between_members_as_percent_of_their_mean_size": null}}}, {"quantity": "the O 1s shift of any O that is bonded to H, or else of the defect's own O, or else of the one whose bonds it changes most, or if our count of bonds finds none, of the one within 5.5 Å that has the largest initial-state shift, against its own site in the perfect crystal (or, if it's on none, the mean of the sites), in eV", "methods_and_checks": ["Each is a ΔSCF shift in VASP, with a whole core hole, on r²SCAN's structure in a cell of 140 sites, and is positive for a higher binding energy. A small v is a vacancy. This method missed its lab check: r²SCAN's shifts of hosts' atoms were a mean 56% off those measured for the same bonds at surfaces, at interfaces and in films, mostly too large at charged defects and too small at neutral ones, and its shifts of guests were 89% off. That of Si–H in silicon had the wrong sign, and no metal's line was checked."], "members": [{"member": "Ag_Zn–Zn_i(+1)", "note": "The O is on or near a site of its own, 2.1 Å from the nearest part of the defect, and has 4 Zn at 1.94 to 2.31 Å and 1 Ag at 2.12 Å.", "r²SCAN": -0.17, "HSE06": -0.14, "PBEsol": -0.12}, {"member": "Cu_Zn–Zn_i(+1)", "note": "The O is on or near a site of its own, 1.8 Å from the nearest part of the defect, and has 1 Cu at 1.84 Å and 4 Zn at 2.03 to 2.24 Å.", "r²SCAN": 0.9, "HSE06": 0.99, "PBEsol": 0.86}], "agreement": {"margin": 0.1, "all methods": {"on_each_member's_sign": {"agree": 2, "disagree": 0}, "on_each_pair's_order": {"agree": 1, "disagree": 0}}, "HSE06 against r²SCAN": {"on_each_member's_sign": {"agree": 2, "disagree": 0}, "on_each_pair's_order": {"agree": 1, "disagree": 0}, "mean_difference": 0.06, "mean_absolute_difference_as_percent_of_the_mean_size": 11.2, "mean_absolute_difference_in_changes_between_members_as_percent_of_their_mean_size": 5.6}, "PBEsol against r²SCAN": {"on_each_member's_sign": {"agree": 2, "disagree": 0}, "on_each_pair's_order": {"agree": 1, "disagree": 0}, "mean_difference": 0.005, "mean_absolute_difference_as_percent_of_the_mean_size": 8.4, "mean_absolute_difference_in_changes_between_members_as_percent_of_their_mean_size": 8.4}}}]}